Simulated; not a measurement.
{"formula": "Y12SnSi4S28", "space_group": "P1", "property": "effective masses", "method": {"name": "r²SCAN without spin–orbit coupling or phonons, as the bare bands' conductivity masses, averaged over each edge's carriers at 300 K", "program": "The DFT code and BoltzTraP2 26.3.1"}, "notes": ["A carrier's mass is the harmonic mean over directions.", "The distance to the next band is the least at one k-point, among the states within 0.1 eV of the edge.", "The calculated cell is nearly 2 copies of a smaller one. That folds the bands, so the next band can be the same one, brought from another wavevector.", "The remaining notes are on the crystal's structure and ground state.", "The gap in r²SCAN is typically 20 to 30% too narrow, by our tests."], "caution": "Some of these results are doubtful; see the notes after them.", "structure": {"cell": {"a": 9.852, "b": 11.456, "c": 11.383, "alpha": 120.12, "beta": 115.61, "gamma": 90.01}, "sites": [["Y", "1a", 0, 0, 0], ["Y", "1a", -0.0003, 0.5346, 0.02], ["Y", "1a", 0.0909, 0.821, 0.5885], ["Y", "1a", 0.1038, 0.3024, 0.6087], ["Y", "1a", 0.2135, 0.9355, 0.3634], ["Y", "1a", 0.2386, 0.4638, 0.3782], ["Y", "1a", 0.5014, 0.0505, 0.1004], ["Y", "1a", 0.5195, 0.5811, 0.112], ["Y", "1a", 0.6417, 0.211, 0.8691], ["Y", "1a", 0.6484, 0.6973, 0.8915], ["Y", "1a", 0.7305, 0.5067, 0.4656], ["Y", "1a", 0.7418, 0.9831, 0.457], ["Sn", "1a", 0.8707, 0.2287, 0.2383], ["Si", "1a", 0.2014, 0.7518, 0.8961], ["Si", "1a", 0.2056, 0.2632, 0.9161], ["Si", "1a", 0.536, 0.3427, 0.5693], ["Si", "1a", 0.5367, 0.8466, 0.5737], ["S", "1a", 0.0199, 0.4698, 0.4844], ["S", "1a", 0.0354, 0.0056, 0.503], ["S", "1a", 0.1233, 0.1594, 0.3305], ["S", "1a", 0.1251, 0.6667, 0.336], ["S", "1a", 0.2014, 0.5718, 0.9019], ["S", "1a", 0.2044, 0.0759, 0.9092], ["S", "1a", 0.2805, 0.9379, 0.1245], ["S", "1a", 0.2931, 0.453, 0.1408], ["S", "1a", 0.3388, 0.7831, 0.807], ["S", "1a", 0.3552, 0.2986, 0.8387], ["S", "1a", 0.3914, 0.4565, 0.6531], ["S", "1a", 0.3963, 0.9648, 0.6596], ["S", "1a", 0.451, 0.8047, 0.3459], ["S", "1a", 0.4511, 0.3054, 0.3426], ["S", "1a", 0.5314, 0.1546, 0.56], ["S", "1a", 0.5417, 0.6672, 0.5834], ["S", "1a", 0.6071, 0.8225, 0.1408], ["S", "1a", 0.6246, 0.3, 0.1414], ["S", "1a", 0.7096, 0.4898, 0.9823], ["S", "1a", 0.7093, 0.9869, 0.9843], ["S", "1a", 0.7628, 0.4869, 0.7103], ["S", "1a", 0.7643, 0.9914, 0.7161], ["S", "1a", 0.7739, 0.6973, 0.3974], ["S", "1a", 0.7754, 0.1937, 0.3983], ["S", "1a", 0.9631, 0.787, 0.0718], ["S", "1a", 0.9673, 0.2744, 0.0883], ["S", "1a", 0.9775, 0.2671, 0.7765], ["S", "1a", 0.9766, 0.7544, 0.7484]], "relaxed_in": "r²SCAN", "starting_structure": "a guess, made by putting other elements into another crystal's structure, and relaxing or resizing it with learned potentials"}, "values": {"electron_mass_mₑ": 3.4, "electron_masses_by_direction_mₑ": {"at 9° from a": 2.5, "at 2° from the normal to the ab plane": 2.7, "at 8° from b": 8.0}, "electron_density_of_states_mass_mₑ": 3.3, "effective_density_of_conduction_states_at_300_K_per_cm3": 1.5e+20, "distance_to_the_next_conduction_band_eV": 0.37, "hole_mass_mₑ": 5.2, "hole_masses_by_direction_mₑ": {"along a": 1.9, "at 26° from the normal to the ab plane": 28, "at 8° from the normal to the ac plane": 39}, "hole_density_of_states_mass_mₑ": 7.2, "effective_density_of_valence_states_at_300_K_per_cm3": 4.9e+20, "distance_to_the_next_valence_band_eV": 0.01}, "ground_state": {"method": "r²SCAN", "program": "dft", "energy_above_hull_meV_per_atom": 5, "magnetic_order": "none"}, "notes_on_the_results": {"on_the_method": {"known_error": "We have no test on bands as narrow as its electrons' and holes', whose masses depend strongly on the functional, and whose real carriers often hop as small polarons."}}, "run_times": {"this_property": ["r²SCAN single point with band energies, 6 runs (45 atoms, 12 k-points): from 13 s (bands at 1 k-point) to 5.7 min (bands at 320 k-points) on 16 vCPUs, summing to 18 min.", "BoltzTraP2, band interpolation and Boltzmann transport (45 atoms, 8 bands, 317 irreducible k-points): 4 s on 4 vCPUs (Intel Xeon).", "Together these used 4.7 vCPU-hours."]}}